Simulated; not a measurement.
{"title": "Diffusion of Pd through tetragonal Mo₂N, as an interstitial", "series": ["Guests in tetragonal Mo₂N, between the sites", "Pd in conducting nitrides, between the sites"], "method": "Plane-wave PAW DFT in our DFT code, in a neutral periodic cell of the ideal crystal, of fixed size, at 0 K, with no zero-point energy or spin–orbit coupling. The learned potential PET-OMat-S 1.0 proposed starting structures, and gives none of the values. r²SCAN relaxed them with quicker settings: a 2×2×2 k-mesh, a smearing of 0.2 eV, coarser grids, larger cores for a host's late metals, and plane waves that fade out around 390 eV. r²SCAN's energies are single points at those structures, on a 6×6×6 mesh (interpolated from a coarser one) with that cutoff at 510 eV and a search for lower electronic and magnetic states, and are extrapolated from a smearing of 0.1 eV to none. PBEsol, RPBE and optB86b-vdW gave single points on the coarse mesh, with spin only where r²SCAN has moments and with those structures stretched to each one's own lattice, and take r²SCAN's correction for the mesh.", "search": "Since a low form had been set aside, a wider search let a displaced atom go about 5.8 Å from the guest, in place of 4.7. That one is kept, and with the quicker settings its highest saddle lay 0.21 eV lower in r²SCAN. In it the potential found 22 forms and tried 105 paths between them. Over all the searches, r²SCAN made 52 relaxations, screened the saddles that could matter by single points, and made 36 climbing-image elastic bands, from bent starts. No saddle's vibrations were calculated. The search lets the guest push out a host atom that stays near, but adds no other defect to the ideal crystal. This is diffusion through the perfect lattice, while in a real film grain boundaries are often much faster.", "definitions": "The migration barrier is the highest saddle of the lowest path found on which the guest can travel without end, over the defect's lowest form. The highest saddle over the guest's own element is the solution energy plus the barrier. The guest comes from face-centred cubic Pd. A relaxation volume is by how much the defect would swell the crystal at a fixed shape (which the bulk modulus also assumes), and directions are on the conventional cell's three axes.", "known_errors": "Interstitials' barriers in compounds haven't been checked against measurements. In tests, a final mesh 1.6 times as dense moved 9 barriers by 0.01 eV on average (0.4% of their size, and 0.03 eV at most), and 21 vacancies' formation energies by 0.03 eV on average (1.4% of their size, and 0.13 eV at most). Cells of twice the size moved 14 barriers by 0.09 eV on average (3.0% of their size, and 0.39 eV at most), and 12 vacancies' formation energies by 0.07 eV on average (2.3% of their size, and 0.29 eV at most). VASP in our DFT code's place moved 7 barriers by 0.01 eV on average (0.3% of their size, and 0.02 eV at most), and 4 vacancies' formation energies by 0.01 eV on average (0.3% of their size, and 0.02 eV at most). The search can miss a lower path or form. Of 53 routes that a test searched again, twice as hard and with other potentials, 4 ended with a saddle or a resting form over 0.1 eV lower, and 2 with one that much higher, by up to 23% of the barrier. ", "doubts": ["Some of these results are doubtful; see the notes after them."], "host": {"name": "tetragonal Mo₂N", "structure": "β-Mo₂N type, which is rock salt with ordered vacancies on half the nitrogen sites", "space_group": "I4_1/amd (141)", "r²SCAN lattice constants, Å": [4.254, 4.254, 7.929], "r²SCAN bulk modulus, GPa": 318, "supercell": "96 sites, at least 11.63 Å from their images", "formation energy, eV per atom": {"r²SCAN": -0.32, "PBEsol": -0.41, "RPBE": -0.14, "optB86b-vdW": -0.39}, "r²SCAN mean Bader charges, e": {"Mo": 0.79, "N": -1.57}}, "values": {"migration barrier, eV": {"r²SCAN": 2.02, "PBEsol": 2.22, "RPBE": 2.04, "optB86b-vdW": 2.2}, "solution energy, eV": {"r²SCAN": 4.13, "PBEsol": 4.21, "RPBE": 3.93, "optB86b-vdW": 4.02}, "highest saddle over the guest's own element, eV": {"r²SCAN": 6.15, "PBEsol": 6.43, "RPBE": 5.97, "optB86b-vdW": 6.22}, "directions": "That barrier is for travel within the (0 0 1) plane or any equivalent.", "migration barrier in all three dimensions, eV": {"r²SCAN": 2.21, "PBEsol": 2.22, "RPBE": 2.09, "optB86b-vdW": 2.2}, "agreement": "r²SCAN, PBEsol, RPBE and optB86b-vdW put the migration barrier from 2.02 to 2.22 eV, a spread of 10% of r²SCAN's value."}, "rates": {"about": "Each is log₁₀ of a rate in s⁻¹, as ν exp(−E/kT) with that functional's energy. ν is 3.8 THz, the frequency in a sine-shaped well of the limiting hop's r²SCAN height, length and mass. That leaves out the entropy and the number of equivalent hops, which can add two or more decades, and an error of 0.1 eV is 0.75 decades at 400 °C.", "one interstitial's passages over the highest saddle": {"100 °C": {"r²SCAN": -14.7, "PBEsol": -17.4, "RPBE": -15.0, "optB86b-vdW": -17.2}, "400 °C": {"r²SCAN": -2.5, "PBEsol": -4.0, "RPBE": -2.7, "optB86b-vdW": -3.9}, "800 °C": {"r²SCAN": 3.1, "PBEsol": 2.2, "RPBE": 3.0, "optB86b-vdW": 2.2}}}, "the lowest form, in r²SCAN": {"form": "The guest lies off the sites, 1.88 Å from the nearest.", "guest's nearest atoms' distances, Å": {"Mo": [2.35, 2.35, 2.4, 2.4, 2.53, 2.53], "N": [2.8, 2.88, 2.88, 2.97, 2.97, 2.99, 2.99]}, "guest's Bader charge, e": -0.75, "guest's Bader volume, Å³": 15.0, "guest's moment, μB": 0.0, "relaxation volume, Å³": 19.7, "atoms around the guest (x y z from it, Å)": "Mo 0.16 -0.36 -2.32; Mo 0.37 -0.16 2.32; Mo -2.40 -0.13 -0.02; Mo 0.13 2.40 0.02; Mo 2.52 -0.12 0.11; Mo 0.12 -2.52 -0.11; N -1.98 1.98 0.00; N 0.14 1.95 2.11; N -1.95 -0.14 -2.11; N -2.00 -2.20 0.08; N 2.20 2.00 -0.08; N 2.22 -0.13 -2.00; N 0.13 -2.21 2.00; N 2.22 -2.22 0.00"}, "the highest saddle, in r²SCAN": {"on a hop in which": "the guest moves 2.3 Å", "guest's nearest atoms' distances, Å": {"Mo": [2.25, 2.41, 2.44, 2.49, 2.9], "N": [2.48]}, "guest's Bader charge, e": -0.73, "guest's Bader volume, Å³": 16.0, "guest's moment, μB": 0.0, "relaxation volume, Å³": 23.4, "atoms around the guest (x y z from it, Å)": "Mo 1.35 -1.44 -1.06; Mo -1.60 -0.62 1.69; Mo -1.55 1.77 -0.62; N -1.30 1.52 1.47; Mo 0.93 1.81 1.43; Mo -1.26 -0.70 -2.51; Mo 0.96 1.45 -2.43; Mo -1.26 -2.68 -0.67; N 0.82 -0.61 -2.91; Mo 0.85 -2.75 1.33; N -1.29 -2.65 1.41; N 3.15 -0.61 -0.63; N -1.29 1.49 -2.65; Mo 0.89 -0.54 3.23; Mo 3.01 -0.59 1.47; Mo 2.97 1.52 -0.81; Mo -3.39 -0.54 -0.58"}, "path": {"about": "Energies here are r²SCAN's with the quicker settings, over form A, which is the lowest with the final ones. These hops can be repeated without end, and each round advances the guest by 3.01 Å along [1 1 0] on average.", "forms": {"A": {"energy, eV": 0.0, "form": "The guest lies off the sites, 1.88 Å from the nearest."}, "B": {"energy, eV": 1.28, "form": "The guest lies off the sites, 1.78 Å from the nearest. Empty or shared site: N (2.7 Å from the guest). An atom of N (2.7 Å from the guest) lies off the sites, 1.89 Å from an atom of Mo."}, "C": {"energy, eV": 0.25, "form": "The guest lies off the sites, 1.88 Å from the nearest. Empty or shared site: N (2.7 Å from the guest). An atom of N (4.9 Å from the guest) lies off the sites, 2.06 Å from an atom of Mo."}, "D": {"energy, eV": 1.12, "form": "The guest is on a site of N, 0.44 Å from its centre. An atom of N (3.1 Å from the guest) lies off the sites, 2.08 Å from an atom of Mo."}}, "hops": [{"from": "A", "to": "B", "in which": "an atom of N moves 1.37 Å", "top, eV": 1.44}, {"from": "B", "to": "C", "in which": "an atom of N moves 2.16 Å", "top, eV": 1.89}, {"from": "C", "to": "D", "in which": "the guest moves 2.3 Å", "top, eV": 1.92}, {"from": "D", "to": "D", "in which": "the guest moves 0.73 Å", "top, eV": 1.32}, {"from": "D", "to": "C", "in which": "the guest moves 2.3 Å", "top, eV": 1.92}, {"from": "C", "to": "B", "in which": "an atom of N moves 2.16 Å", "top, eV": 1.89}, {"from": "B", "to": "A", "in which": "an atom of N moves 1.37 Å", "top, eV": 1.44}, {"from": "A", "to": "A", "in which": "an atom of Mo moves 0.48 Å", "top, eV": 0.04}]}, "notes_on_the_results": {"doubts": ["With the quicker settings the perfect supercell distorts by itself, and gains 0.18 eV. Its defects may distort it differently, so their energies are uncertain by about that much.", "In r²SCAN this ideal crystal would gain by forming vacancies at any chemical potentials, so a real one probably differs from it, and nothing is given for an equilibrium.", "With the quicker settings r²SCAN also found a structure 0.44 eV under the lowest interstitial, in which the defect has come apart or disordered the host. It isn't counted."]}, "run_times": ["r²SCAN relaxation of the perfect supercell, in our DFT code (96 atoms): 57 s on 16 vCPUs (AMD EPYC).", "r²SCAN single points at the full cutoff, on the fine mesh with a search for lower electronic states, and on the coarse mesh, in our DFT code (96 atoms): 766 s on 16 vCPUs (AMD EPYC).", "single points in PBEsol, RPBE, optB86b-vdW, in our DFT code (96 atoms): 130 s on 8 vCPUs (AMD EPYC).", "relaxations of a reference crystal or molecule in each functional, in our DFT code, 8 runs (1 to 6 atoms): 6 to 93 s each on 8 vCPUs (AMD EPYC, Intel Xeon).", "a search for forms and paths with the learned potential PET-OMat-S 1.0, which only proposes structures, 2 runs (97 atoms): 732 to 1,295 s each on 8 vCPUs (AMD EPYC, Intel Xeon).", "a stretch of the search for the lowest path, which is many r²SCAN relaxations and elastic bands, in our DFT code, 2 runs (97 atoms): 368 to 401 s each on one H100.", "r²SCAN single points at the full cutoff, on the fine mesh with a search for lower electronic states, and on the coarse mesh, in our DFT code, 4 runs (97 atoms): 40 to 57 s each on one H100.", "single points in PBEsol, RPBE, optB86b-vdW, in our DFT code (97 atoms): 25 s on one H100."]}